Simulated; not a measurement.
{"formula": "Cs2AgP2O7", "space_group": "Cc", "property": "Bader charges", "method": {"name": "r²SCAN, with Bader's analysis of the density", "program": "our DFT code", "known_error": "In our tests on over 100 crystals, our DFT code's and VASP's mean charges of an element differed by 0.01 e in the median, and by about 0.3 e at most, in perchlorates, where our DFT code's match a calculation with all the electrons."}, "notes": ["Sites are numbered by element in the order of the structure's list, and are given only where an element's atoms differ by 0.05 e or more.", "A Bader charge is not an oxidation state: in a salt it's usually smaller, and in an alloy it also counts how the atoms share the space.", "Our own script averages the atoms' charges, and gives any maximum of the density on a bond between two like atoms of a non-metal or metalloid to those atoms.", "The remaining notes are on the crystal's structure and ground state.", "r²SCAN can choose the wrong magnetic order, or give one to a crystal that really has none."], "caution": "The crystal's structure or ground state is in some doubt; see the notes after the results.", "values": {"mean_charges_e": {"Cs": 0.91, "Ag": 1.05, "P": 3.84, "O": -1.51}, "charges_of_unlike_sites_e": {"O1": -1.57, "O2": -1.46, "O3": -1.55, "O4": -1.45, "O5": -1.62, "O6": -1.47, "O7": -1.43}, "mean_basin_volumes_Å3": {"Cs": 37.6, "Ag": 18.9, "P": 3.0, "O": 17.5}}, "structure": {"cell": {"a": 7.214, "b": 13.367, "c": 10.37, "beta": 109.05}, "sites": [["Cs", "4a", 0, 0.0401, 0], ["Cs", "4a", 0.1295, 0.2859, 0.6949], ["Ag", "4a", 0.0335, 0.3889, 0.1544], ["P", "4a", 0.2522, 0.208, 0.3788], ["P", "4a", 0.3897, 0.0014, 0.3518], ["O", "4a", 0.0632, 0.186, 0.4035], ["O", "4a", 0.0834, 0.4961, 0.3202], ["O", "4a", 0.2376, 0.0712, 0.7701], ["O", "4a", 0.2539, 0.2953, 0.2843], ["O", "4a", 0.3076, 0.113, 0.3], ["O", "4a", 0.4215, 0.005, 0.005], ["O", "4a", 0.4317, 0.2253, 0.5078]], "relaxed_in": "r²SCAN", "starting_structure": "a guess, made by putting other elements into another crystal's structure, and relaxing or resizing it with learned potentials"}, "ground_state": {"method": "r²SCAN", "program": "our DFT code", "energy_above_hull_meV_per_atom": 0, "magnetic_order": "antiferromagnetic"}, "notes_on_the_results": {"notes": ["The basins leave out 6% of the cell, where the density is under 0.001 electrons per bohr³.", "The remaining notes are on the crystal's structure and ground state.", "Without a U, the gap in r²SCAN of a compound with moments on an open d shell can be several times too narrow."]}, "run_times": {"this_property": ["Our DFT code, r²SCAN single point with Bader charges (48 atoms, 40 k-points, spin-polarised): 6.2 min on 16 vCPUs (Intel Xeon)."]}}